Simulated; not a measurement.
{"series": "On fluorinated α-Al₂O₃(0001), with 10.2 F per nm², one Al atom takes one py after another", "what_changes": "their number", "about": "These values are gathered from the members' own records, and the series may have further members that aren't given here. A pair of members is compared in the methods that have both. The methods disagree on it if two put it in opposite orders, each by more than any stated margin, and it's otherwise too close to tell if one is within that margin. Signs are counted likewise. A percentage is null where the mean size is within the margin. Agreement between methods doesn't show that they're right.", "quantities": [{"quantity": "the energy to take up the last ligand, in eV", "methods_and_checks": ["A model of a step in thermal atomic layer etching. Materials and reagents are varied systematically, so this pair needn't be a known or workable etch. Each value is the energy of its equation's right side less the left, so a large positive one is a very unfavourable step. What isn't in square brackets is a gas. Each gas is the one written molecule, though some would condense or form dimers, as those of Al and Ga do strongly. Plane-wave PAW DFT, with no zero-point terms. Learned potentials proposed the structures, r²SCAN+rVV10 converged them, and any other method is a single point on those. RPBE has no dispersion term, so can put a state that dispersion binds, as it does a large adsorbed molecule, far too high. This sort of step hasn't been checked against measurements on surfaces. With two or more ligands on the atom, one search alone can miss a far lower form. "], "members": [{"member": "1", "note": "[surface] + pyridine → [Al with 1 py]. It starts from a rebuilt surface, 0.97 eV below the prepared one in r²SCAN+rVV10, in which the Al atom has moved 5.5 Å and has 3 F and 3 O as neighbours. With 1 py, 1 of the surface's own F has gone to a new site, and that state's energy includes this, on which the methods can differ much. py is pyridine. By a learned potential, the surface with 1 py on its Al atom is metastable by about 0.3 eV. Its own record lists a doubt.", "r²SCAN+rVV10": -2.2, "HSE06-D3(BJ)": -2.23, "rev-vdW-DF2": -2.06, "RPBE": -1.36, "ωB97M-V": -2.18}, {"member": "2", "note": "[Al with 1 py] + pyridine → [Al with 2 py]. It starts from a rebuilt surface, 0.97 eV below the prepared one in r²SCAN+rVV10, in which the Al atom has moved 5.5 Å and has 3 F and 3 O as neighbours. With 1 py, 1 of the surface's own F has gone to a new site, and that state's energy includes this, on which the methods can differ much. py is pyridine. By a learned potential, the surface with 2 py on its Al atom is metastable by about 0.7 eV. Its own record lists a doubt.", "r²SCAN+rVV10": -0.84, "HSE06-D3(BJ)": -0.86, "rev-vdW-DF2": -0.7, "RPBE": 0.43, "ωB97M-V": -0.89}], "agreement": {"margin": 0.03, "all methods but RPBE": {"on_each_member's_sign": {"agree": 2, "disagree": 0}, "on_each_pair's_order": {"agree": 1, "disagree": 0}}, "all methods": {"on_each_member's_sign": {"agree": 1, "disagree": 1}, "on_each_pair's_order": {"agree": 1, "disagree": 0}}, "HSE06-D3(BJ) against r²SCAN+rVV10": {"on_each_member's_sign": {"agree": 2, "disagree": 0}, "on_each_pair's_order": {"agree": 1, "disagree": 0}, "mean_difference": -0.025, "mean_absolute_difference_as_percent_of_the_mean_size": 1.6, "mean_absolute_difference_in_changes_between_members_as_percent_of_their_mean_size": 0.7}, "rev-vdW-DF2 against r²SCAN+rVV10": {"on_each_member's_sign": {"agree": 2, "disagree": 0}, "on_each_pair's_order": {"agree": 1, "disagree": 0}, "mean_difference": 0.14, "mean_absolute_difference_as_percent_of_the_mean_size": 9.2, "mean_absolute_difference_in_changes_between_members_as_percent_of_their_mean_size": 0.0}, "ωB97M-V against r²SCAN+rVV10": {"on_each_member's_sign": {"agree": 2, "disagree": 0}, "on_each_pair's_order": {"agree": 1, "disagree": 0}, "mean_difference": -0.015, "mean_absolute_difference_as_percent_of_the_mean_size": 2.3, "mean_absolute_difference_in_changes_between_members_as_percent_of_their_mean_size": 5.1}, "RPBE against r²SCAN+rVV10": {"on_each_member's_sign": {"agree": 1, "disagree": 1}, "on_each_pair's_order": {"agree": 1, "disagree": 0}, "mean_difference": 1.06, "mean_absolute_difference_as_percent_of_the_mean_size": 69.4, "mean_absolute_difference_in_changes_between_members_as_percent_of_their_mean_size": 31.6}}}, {"quantity": "the energy for the atom to leave with its ligands, in eV", "methods_and_checks": ["A model of a step in thermal atomic layer etching. Materials and reagents are varied systematically, so this pair needn't be a known or workable etch. Each value is the energy of its equation's right side less the left, so a large positive one is a very unfavourable step. What isn't in square brackets is a gas. Each gas is the one written molecule, though some would condense or form dimers, as those of Al and Ga do strongly. Plane-wave PAW DFT, with no zero-point terms. Learned potentials proposed the structures, r²SCAN+rVV10 converged them, and any other method is a single point on those. RPBE has no dispersion term, so can put a state that dispersion binds, as it does a large adsorbed molecule, far too high. This sort of step hasn't been checked against measurements on surfaces. With two or more ligands on the atom, one search alone can miss a far lower form. "], "members": [{"member": "1", "note": "[Al with 1 py] → [vacancy] + AlF₃(py). It starts from a rebuilt surface, 0.97 eV below the prepared one in r²SCAN+rVV10, in which the Al atom has moved 5.5 Å and has 3 F and 3 O as neighbours. With 1 py, 1 of the surface's own F has gone to a new site, and that state's energy includes this, on which the methods can differ much. By a learned potential, the surface with 1 py on its Al atom is metastable by about 0.3 eV. Its own record lists a doubt.", "r²SCAN+rVV10": 4.65, "HSE06-D3(BJ)": 4.58, "rev-vdW-DF2": 4.11, "RPBE": 2.69, "ωB97M-V": 4.55}, {"member": "2", "note": "[Al with 2 py] → [vacancy] + AlF₃(py)₂. It starts from a rebuilt surface, 0.97 eV below the prepared one in r²SCAN+rVV10, in which the Al atom has moved 5.5 Å and has 3 F and 3 O as neighbours. By a learned potential, the surface with 2 py on its Al atom is metastable by about 0.7 eV. Its own record lists a doubt.", "r²SCAN+rVV10": 4.59, "HSE06-D3(BJ)": 4.65, "rev-vdW-DF2": 4.05, "RPBE": 1.85, "ωB97M-V": 4.59}], "agreement": {"margin": 0.03, "all methods but RPBE": {"on_each_member's_sign": {"agree": 2, "disagree": 0}, "on_each_pair's_order": {"agree": 0, "disagree": 1}}, "all methods": {"on_each_member's_sign": {"agree": 2, "disagree": 0}, "on_each_pair's_order": {"agree": 0, "disagree": 1}}, "HSE06-D3(BJ) against r²SCAN+rVV10": {"on_each_member's_sign": {"agree": 2, "disagree": 0}, "on_each_pair's_order": {"agree": 0, "disagree": 1}, "mean_difference": -0.005, "mean_absolute_difference_as_percent_of_the_mean_size": 1.4, "mean_absolute_difference_in_changes_between_members_as_percent_of_their_mean_size": 216.7}, "rev-vdW-DF2 against r²SCAN+rVV10": {"on_each_member's_sign": {"agree": 2, "disagree": 0}, "on_each_pair's_order": {"agree": 1, "disagree": 0}, "mean_difference": -0.54, "mean_absolute_difference_as_percent_of_the_mean_size": 11.7, "mean_absolute_difference_in_changes_between_members_as_percent_of_their_mean_size": 0.0}, "ωB97M-V against r²SCAN+rVV10": {"on_each_member's_sign": {"agree": 2, "disagree": 0}, "on_each_pair's_order": {"agree": 0, "disagree": 1}, "mean_difference": -0.05, "mean_absolute_difference_as_percent_of_the_mean_size": 1.1, "mean_absolute_difference_in_changes_between_members_as_percent_of_their_mean_size": 166.7}, "RPBE against r²SCAN+rVV10": {"on_each_member's_sign": {"agree": 2, "disagree": 0}, "on_each_pair's_order": {"agree": 1, "disagree": 0}, "mean_difference": -2.35, "mean_absolute_difference_as_percent_of_the_mean_size": 50.9, "mean_absolute_difference_in_changes_between_members_as_percent_of_their_mean_size": 1300.0}}}, {"quantity": "the energy of the whole removal from this site, in eV", "methods_and_checks": ["A model of a step in thermal atomic layer etching. Materials and reagents are varied systematically, so this pair needn't be a known or workable etch. Each value is the energy of its equation's right side less the left, so a large positive one is a very unfavourable step. What isn't in square brackets is a gas. Each gas is the one written molecule, though some would condense or form dimers, as those of Al and Ga do strongly. Plane-wave PAW DFT, with no zero-point terms. Learned potentials proposed the structures, r²SCAN+rVV10 converged them, and any other method is a single point on those. RPBE has no dispersion term, so can put a state that dispersion binds, as it does a large adsorbed molecule, far too high. This sort of step hasn't been checked against measurements on surfaces. With two or more ligands on the atom, one search alone can miss a far lower form. "], "members": [{"member": "1", "note": "[surface] + pyridine → [vacancy] + AlF₃(py). It starts from a rebuilt surface, 0.97 eV below the prepared one in r²SCAN+rVV10, in which the Al atom has moved 5.5 Å and has 3 F and 3 O as neighbours. Its own record lists a doubt.", "r²SCAN+rVV10": 2.45, "HSE06-D3(BJ)": 2.35, "rev-vdW-DF2": 2.05, "RPBE": 1.33, "ωB97M-V": 2.37}, {"member": "2", "note": "[surface] + 2 pyridine → [vacancy] + AlF₃(py)₂. It starts from a rebuilt surface, 0.97 eV below the prepared one in r²SCAN+rVV10, in which the Al atom has moved 5.5 Å and has 3 F and 3 O as neighbours. Its own record lists a doubt.", "r²SCAN+rVV10": 1.55, "HSE06-D3(BJ)": 1.55, "rev-vdW-DF2": 1.29, "RPBE": 0.93, "ωB97M-V": 1.53}], "agreement": {"margin": 0.03, "all methods but RPBE": {"on_each_member's_sign": {"agree": 2, "disagree": 0}, "on_each_pair's_order": {"agree": 1, "disagree": 0}}, "all methods": {"on_each_member's_sign": {"agree": 2, "disagree": 0}, "on_each_pair's_order": {"agree": 1, "disagree": 0}}, "HSE06-D3(BJ) against r²SCAN+rVV10": {"on_each_member's_sign": {"agree": 2, "disagree": 0}, "on_each_pair's_order": {"agree": 1, "disagree": 0}, "mean_difference": -0.05, "mean_absolute_difference_as_percent_of_the_mean_size": 2.5, "mean_absolute_difference_in_changes_between_members_as_percent_of_their_mean_size": 11.1}, "rev-vdW-DF2 against r²SCAN+rVV10": {"on_each_member's_sign": {"agree": 2, "disagree": 0}, "on_each_pair's_order": {"agree": 1, "disagree": 0}, "mean_difference": -0.33, "mean_absolute_difference_as_percent_of_the_mean_size": 16.5, "mean_absolute_difference_in_changes_between_members_as_percent_of_their_mean_size": 15.6}, "ωB97M-V against r²SCAN+rVV10": {"on_each_member's_sign": {"agree": 2, "disagree": 0}, "on_each_pair's_order": {"agree": 1, "disagree": 0}, "mean_difference": -0.05, "mean_absolute_difference_as_percent_of_the_mean_size": 2.5, "mean_absolute_difference_in_changes_between_members_as_percent_of_their_mean_size": 6.7}, "RPBE against r²SCAN+rVV10": {"on_each_member's_sign": {"agree": 2, "disagree": 0}, "on_each_pair's_order": {"agree": 1, "disagree": 0}, "mean_difference": -0.87, "mean_absolute_difference_as_percent_of_the_mean_size": 43.5, "mean_absolute_difference_in_changes_between_members_as_percent_of_their_mean_size": 55.6}}}]}